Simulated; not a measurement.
{"series": "Adsorption of single atoms on InP(100)-(2×2), ending in P dimers with one H each", "what_changes": "the element", "about": "These values are gathered from the members' own records, and the series may have further members that aren't given here. A pair of members is compared in the methods that have both. The methods disagree on it if two put it in opposite orders, each by more than any stated margin, and it's otherwise too close to tell if one is within that margin. Signs are counted likewise. A percentage is null where the mean size is within the margin. Agreement between methods doesn't show that they're right.", "quantities": [{"quantity": "adsorption energy, in eV", "methods_and_checks": ["Plane-wave PAW DFT, with one adsorbate in a periodic slab's cell. A learned potential proposed the poses, r²SCAN+rVV10 relaxed the best, and the other functionals took its lowest structure, which they relaxed again on metals and left as it was elsewhere, so another form may be lower in them. Each value is for the lowest structure found in which the adsorbate stays whole, counted from the clean slab and the free adsorbate, and is negative for binding. A member that reacted in every start, or in effect in its lowest structure, is missing. Reactions weren't searched for and no barrier was calculated, so a member with no remark on a lower product may be only metastable too. Members can also differ in their cell, as each one's coverage shows, and unlike surfaces in their slab's thickness and in how fully they're ended."], "members": [{"member": "H", "note": "0.7 per nm²; H bonded to the surface's P at 1.41 Å; this state may have a partly filled band, so its energy may depend more than usual on the coverage; its class is unchecked against measurements; its own record has a doubt", "r²SCAN+rVV10": -1.62, "rev-vdW-DF2": -1.93, "RPBE-D3": -1.66, "HSE06-D3": -1.46}, {"member": "N", "note": "0.7 per nm²; N bonded to the surface's P at 1.62 Å, reaching below the outermost atoms; the search also met a lower product of a reaction, at -4.16 eV in r²SCAN+rVV10; its class is unchecked against measurements", "r²SCAN+rVV10": -3.97, "rev-vdW-DF2": -4.23, "RPBE-D3": -3.97, "HSE06-D3": -3.83, "ωB97M-V": -3.8}, {"member": "O", "note": "0.7 per nm²; O bonded to the surface's P at 1.55 Å, with 1 In–P bond of the slab opened; its class is unchecked against measurements", "r²SCAN+rVV10": -5.42, "rev-vdW-DF2": -5.55, "RPBE-D3": -5.14, "HSE06-D3": -5.18, "ωB97M-V": -5.33}, {"member": "F", "note": "0.7 per nm²; F bonded to the surface's In at 2.18 Å, with 2 In–P bonds of the slab opened, reaching below the outermost atoms; its class is unchecked against measurements", "r²SCAN+rVV10": -3.41, "rev-vdW-DF2": -3.54, "RPBE-D3": -3.26, "HSE06-D3": -3.02, "ωB97M-V": -3.24}, {"member": "Cl", "note": "0.7 per nm²; Cl bonded to the surface's In at 2.74 Å; this state may have a partly filled band, so its energy may depend more than usual on the coverage; its class is unchecked against measurements; its own record has a doubt", "r²SCAN+rVV10": -2.41, "rev-vdW-DF2": -2.49, "RPBE-D3": -2.3, "HSE06-D3": -2.06}], "agreement": {"margin": 0.05, "all methods": {"on_each_member's_sign": {"agree": 5, "disagree": 0}, "on_each_pair's_order": {"agree": 10, "disagree": 0}}, "rev-vdW-DF2 against r²SCAN+rVV10": {"on_each_member's_sign": {"agree": 5, "disagree": 0}, "on_each_pair's_order": {"agree": 10, "disagree": 0}, "mean_difference": -0.182, "mean_absolute_difference_as_percent_of_the_mean_size": 5.4, "mean_absolute_difference_in_changes_between_members_as_percent_of_their_mean_size": 6.4}, "RPBE-D3 against r²SCAN+rVV10": {"on_each_member's_sign": {"agree": 5, "disagree": 0}, "on_each_pair's_order": {"agree": 10, "disagree": 0}, "mean_difference": 0.1, "mean_absolute_difference_as_percent_of_the_mean_size": 3.4, "mean_absolute_difference_in_changes_between_members_as_percent_of_their_mean_size": 8.6}, "HSE06-D3 against r²SCAN+rVV10": {"on_each_member's_sign": {"agree": 5, "disagree": 0}, "on_each_pair's_order": {"agree": 10, "disagree": 0}, "mean_difference": 0.256, "mean_absolute_difference_as_percent_of_the_mean_size": 7.6, "mean_absolute_difference_in_changes_between_members_as_percent_of_their_mean_size": 7.5}, "ωB97M-V against r²SCAN+rVV10": {"on_each_member's_sign": {"agree": 3, "disagree": 0}, "on_each_pair's_order": {"agree": 3, "disagree": 0}, "mean_difference": 0.143, "mean_absolute_difference_as_percent_of_the_mean_size": 3.4, "mean_absolute_difference_in_changes_between_members_as_percent_of_their_mean_size": 4.0}}}]}